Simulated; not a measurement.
{"formula": "FrBiF6", "space_group": "R-3", "property": "band gap", "method": {"name": "HSE06, without phonons or spin–orbit coupling, but for the values that name the coupling", "program": "dft", "known_error": "In our tests on 56 compounds of Tl, Pb or Bi, HSE06 without spin–orbit coupling missed the measured gap by 0.5 eV on average, and was usually too wide."}, "notes": ["The change that spin–orbit coupling makes to the gap is from HSE06 made self-consistent with it.", "In our tests on 16 gaps under 4 eV, HSE06 with the coupling was 0.2 eV narrower than measured on average, and it can be 1 eV narrower in an ionic crystal.", "Coordinates of k are in the reciprocal axes of the conventional cell.", "The remaining notes are on the crystal's structure and ground state.", "Nearly all the compounds of Fr from which the hull is built are copies of like elements' compounds, so a missing competing phase is likelier than usual."], "structure": {"cell": {"a": 8.078, "c": 8.345}, "sites": [["Fr", "3a", 0, 0, 0], ["Bi", "3b", 0, 0, 0.5], ["F", "18f", 0.0473, 0.2198, 0.642]], "relaxed_in": "r²SCAN", "starting_structure": "a guess, made by putting other elements into another crystal's structure, with its cell estimated from like compounds, by learned potentials and a fit to DFT's volumes"}, "values": {"band_gap_eV": 5.14, "gap_type": "indirect", "valence_top_at": "zone-boundary point k = (0.5, 0, 0.5)", "conduction_bottom_at": "Γ", "least_direct_gap_eV": 5.4, "least_direct_gap_at": "Γ", "band_gap_with_spin_orbit_eV": 4.59, "least_direct_gap_with_spin_orbit_eV": 4.64}, "ground_state": {"method": "r²SCAN", "program": "dft", "energy_above_hull_meV_per_atom": 0, "band_gap_eV": 3.91, "band_gap_with_spin_orbit_eV": 3.59, "magnetic_order": "none"}, "run_times": {"this_property": ["HSE06 single point with band energies, 2 runs (8 atoms): 10 s (54 k-points, bands at 3 k-points) and 12 s (3×3×3 k-mesh, bands at 1 k-point) on 16 vCPUs (AMD EPYC).", "HSE06+SOC single point with band energies (8 atoms, 3×3×3 k-mesh, bands at 1 k-point): 46 s on 32 vCPUs (AMD EPYC).", "Together these used 30 vCPU-minutes."]}}